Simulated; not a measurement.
{"series": "On fluorinated bixbyite In₂O₃(111), with 3.4 F per nm², one In atom takes one py after another", "what_changes": "their number", "about": "These values are gathered from the members' own records, and the series may have further members that aren't given here. A pair of members is compared in the methods that have both. The methods disagree on it if two put it in opposite orders, each by more than any stated margin, and it's otherwise too close to tell if one is within that margin. Signs are counted likewise. A percentage is null where the mean size is within the margin. Agreement between methods doesn't show that they're right.", "quantities": [{"quantity": "the energy of the whole removal from this site, in eV", "methods_and_checks": ["A model of a step in thermal atomic layer etching. Materials and reagents are varied systematically, so this pair needn't be a known or workable etch. Each value is the energy of its equation's right side less the left, so a large positive one is a very unfavourable step. What isn't in square brackets is a gas. Each gas is the one written molecule, though some would condense or form dimers, as those of Al and Ga do strongly. Plane-wave PAW DFT, with no zero-point terms. Learned potentials proposed the structures, r²SCAN+rVV10 converged them, and any other method is a single point on those. RPBE has no dispersion term, so can put a state that dispersion binds, as it does a large adsorbed molecule, far too high. This sort of step hasn't been checked against measurements on surfaces. With two or more ligands on the atom, one search alone can miss a far lower form. "], "members": [{"member": "1", "note": "[surface] + pyridine → [vacancy] + InF₃(py).", "r²SCAN+rVV10": 4.97, "HSE06-D3(BJ)": 4.56, "rev-vdW-DF2": 4.02, "RPBE": 2.67, "ωB97M-V": 5.03}, {"member": "2", "note": "[surface] + 2 pyridine → [vacancy] + InF₃(py)₂.", "r²SCAN+rVV10": 3.77, "HSE06-D3(BJ)": 3.48, "rev-vdW-DF2": 2.99, "RPBE": 2.02, "ωB97M-V": 3.89}], "agreement": {"margin": 0.03, "all methods but RPBE": {"on_each_member's_sign": {"agree": 2, "disagree": 0}, "on_each_pair's_order": {"agree": 1, "disagree": 0}}, "all methods": {"on_each_member's_sign": {"agree": 2, "disagree": 0}, "on_each_pair's_order": {"agree": 1, "disagree": 0}}, "HSE06-D3(BJ) against r²SCAN+rVV10": {"on_each_member's_sign": {"agree": 2, "disagree": 0}, "on_each_pair's_order": {"agree": 1, "disagree": 0}, "mean_difference": -0.35, "mean_absolute_difference_as_percent_of_the_mean_size": 8.0, "mean_absolute_difference_in_changes_between_members_as_percent_of_their_mean_size": 10.0}, "rev-vdW-DF2 against r²SCAN+rVV10": {"on_each_member's_sign": {"agree": 2, "disagree": 0}, "on_each_pair's_order": {"agree": 1, "disagree": 0}, "mean_difference": -0.865, "mean_absolute_difference_as_percent_of_the_mean_size": 19.8, "mean_absolute_difference_in_changes_between_members_as_percent_of_their_mean_size": 14.2}, "ωB97M-V against r²SCAN+rVV10": {"on_each_member's_sign": {"agree": 2, "disagree": 0}, "on_each_pair's_order": {"agree": 1, "disagree": 0}, "mean_difference": 0.09, "mean_absolute_difference_as_percent_of_the_mean_size": 2.1, "mean_absolute_difference_in_changes_between_members_as_percent_of_their_mean_size": 5.0}, "RPBE against r²SCAN+rVV10": {"on_each_member's_sign": {"agree": 2, "disagree": 0}, "on_each_pair's_order": {"agree": 1, "disagree": 0}, "mean_difference": -2.02, "mean_absolute_difference_as_percent_of_the_mean_size": 46.3, "mean_absolute_difference_in_changes_between_members_as_percent_of_their_mean_size": 45.8}}}]}